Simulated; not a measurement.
{"formula": "La2CBr2", "space_group": "R-3m", "property": "effective masses", "method": {"name": "r²SCAN+rVV10 without spin–orbit coupling or phonons, as the bare bands' conductivity masses, averaged over each edge's carriers at 300 K", "program": "The DFT code and BoltzTraP2 26.3.1"}, "notes": ["A carrier's mass is the harmonic mean over directions.", "The distance to the next band is the least at one k-point, among the states within 0.1 eV of the edge.", "Values are capped at 50 mₑ. A heavier mass is only rough, and the interpolation's noise can make it far too light.", "Coordinates of k are in the reciprocal axes of the conventional cell."], "caution": "Some of these results are doubtful; see the notes after them.", "values": {"electron_mass_mₑ": 0.73, "electron_masses_by_direction_mₑ": {"in the ab plane": 0.49, "along c": "over 50"}, "electron_density_of_states_mass_mₑ": 3.7, "effective_density_of_conduction_states_at_300_K_per_cm3": 1.8e+20, "conduction_bottom_at": "zone-boundary point k = (0.5, 0, 0.5)", "distance_to_the_next_conduction_band_eV": 1.99, "hole_mass_mₑ": 2.3, "hole_masses_by_direction_mₑ": {"in the ab plane": 1.5, "along c": "over 50"}, "hole_density_of_states_mass_mₑ": 6.5, "effective_density_of_valence_states_at_300_K_per_cm3": 4.2e+20, "valence_top_at": "zone-boundary point k = (0, 0.5, 1)", "distance_to_the_next_valence_band_eV": 0.13}, "structure": {"cell": {"a": 4.031, "c": 29.988}, "sites": [["La", "6c", 0, 0, 0.382], ["C", "3a", 0, 0, 0], ["Br", "6c", 0, 0, 0.2184]], "relaxed_in": "r²SCAN+rVV10", "starting_structure": "a guess, made by putting other elements into a structure that a learned potential had relaxed, and scaling its cell"}, "ground_state": {"method": "r²SCAN+rVV10", "program": "dft", "energy_above_hull_meV_per_atom": 155, "magnetic_order": "none"}, "notes_on_the_results": {"notes": ["The conduction band comes within 0.02 eV of its bottom at the zone-boundary point k = (0, 0.5, 1) too.", "Electrons, whose edge lies at the zone-boundary point k = (0.5, 0, 0.5): 0.49 mₑ in the ab plane and 650 along c, with a harmonic mean of 0.73. Their band comes within 0.02 eV of that edge at the zone-boundary point k = (0, 0.5, 1), where the gap counts as direct. Their density-of-states mass, with all bands and valleys, is 3.72 mₑ. At the edge's own wavevector, the next band lies 2.08 eV higher. Among the states within 0.1 eV of the edge, that vertical distance falls to about 1.99 eV.", "Holes, whose edge lies at the zone-boundary point k = (0, 0.5, 1): 1.53 mₑ in the ab plane and 51 along c, with a harmonic mean of 2.26. Their density-of-states mass, with all bands and valleys, is 6.52 mₑ. At the edge's own wavevector, the next band lies 0.23 eV lower. Among the states within 0.1 eV of the edge, that vertical distance falls to about 0.13 eV.", "The gap of these bands, 0.61 eV, is well under HSE06's with spin–orbit coupling, 1.07, so their edges may be other states than the real ones, or have other shapes.", "The remaining notes are on the crystal's structure and ground state.", "At its size, the gap in r²SCAN+rVV10 is typically 20 to 40% too narrow, by our tests, and can be under half the real one."], "on_the_method": {"known_error": "These bands' gap is far from HSE06's, which our tests don't cover, and a light band's mass can then be off by a factor of two or more."}}, "run_times": {"this_property": ["r²SCAN+rVV10 single point with band energies, 3 runs (5 atoms, 200 k-points): from 10 s (bands at 49 k-points) to 14 s (bands at 198 k-points) on 4 vCPUs (Intel Xeon), summing to 34 s.", "r²SCAN+rVV10 single point with band energies, 3 runs (5 atoms, 200 k-points): from 8 s to 11 s (both of those: bands at 320 k-points) on 16 vCPUs (Intel Xeon), summing to 29 s.", "BoltzTraP2, band interpolation and Boltzmann transport (5 atoms, 4 bands, 468 irreducible k-points): 10 s on 4 vCPUs (AMD EPYC).", "Together these used 11 vCPU-minutes."]}}